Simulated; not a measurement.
{"material": "Pnma Sb₂Se₃(100) on I-4 ZnGa₂Te₄(100)", "family": "junctions of semiconductors and insulators", "design": {"substrate": "ZnGa2Te4", "film": "Sb2Se3", "fit": 1}, "method": "One abrupt interface between two stoichiometric slabs in vacuum, at 0 K, with the film strained to the substrate. Indices are on the axes of each space group's standard setting. Each crystal was relaxed beforehand in r²SCAN+rVV10 in VASP. The learned potential PET-MAD ranked its faces and endings, and with D3 chose the arrangement, and but for magnetic metals and some other magnets set the film's thinning and inner displacements and each slab's far face, which DFT holds as they are. r²SCAN+rVV10 in our DFT code (PAW, 480 eV, dipole correction) relaxed up to 6 Å on each side of the interface, and the same atoms of each slab alone, for up to three pairs of endings. The values are those of the pair with the highest work of separation less the cost of its two cuts, which is the potential's less what the bare slabs gain in DFT. Band edges are those of the unstrained bulk crystals in HSE06, plus any spin–orbit shift from r²SCAN in VASP, lined up by the atoms' potentials in each slab's middle, and followed to the interface along any field there.", "check_against_measurements": {"summary": "The valence offsets were compared with published measurements on 103 pairs, whatever face was measured, and the conduction offsets on 40, many of them derived from measured gaps. They were 0.91 and 0.93 eV off (root mean square). Half of the valence offsets were within 0.38 eV, but 19 missed by over 1 eV, and the worst by 3.9 eV. Sorted afterwards, those with a face that is said to be made neutral by a partly filled plane, or with a warning of a field, did no better than predicting no change, and those with a gap of over 6 eV were about 1.2 eV off. The work and the dipole are unchecked. About a fifth of the library was added after this comparison: most of its magnets, ordered alloys and semimetals, every crystal of over 24 atoms, and those with Pr, Nd or a noble gas.", "properties": {"valence offset": {"bar": "missed, with a mean error in a change of 0.92 eV, against a bar of 0.35 and 1.76 for predicting no change", "least_change_taken_as_resolved": "0.95 eV"}, "conduction offset": {"bar": "missed, with a mean error in a change of 0.70 eV, against a bar of 0.35 and 1.42 for predicting no change", "least_change_taken_as_resolved": "0.95 eV"}}}, "known_limit": "Our DFT code often warns that a k-mesh, which is shifted off Γ, lacks the crystal's symmetry. For 107 bulk crystals with that warning, the HSE06 gaps were within 0.1 eV of VASP's. Its effect on the slabs is untested.", "warnings": ["Nothing tests how far the two crystals would react in time, or whether this interface could be grown. Other faces, endings or oxygen contents can give very different values."], "caution": "Some of these results are doubtful; see the notes after them.", "substrate": {"formula": "ZnGa2Te4", "space_group": "I-4", "lattice_lengths_A": [5.977, 5.977, 11.822], "face": "(100)", "cells_in_the_ending": 1, "outer_planes_before_relaxing": "Te₂, ZnGa₂ at 1.6 Å, Te₄ at 3.1 Å (the cut goes through a plane of Te₄, and leaves it partly filled, with Te₂)", "on_the_relaxed_bare_face": "each element's outermost atom lies at a depth of 0.0 Å for Te, 1.5 Å for Ga and 2.0 Å for Zn", "hse06_gap_eV": 1.54, "r2scan_rvv10_gap_without_spin_orbit_coupling_eV": 1.39, "spin_orbit_coupling_included": true, "bare_ionisation_energy_eV": 5.7, "bare_electron_affinity_eV": 4.16}, "film": {"formula": "Sb2Se3", "space_group": "Pnma", "lattice_lengths_A": [11.993, 3.991, 11.636], "face": "(100)", "cells_in_the_ending": 1, "outer_planes_before_relaxing": "Se, SbSe at 0.9 Å, SbSe at 2.0 Å, SbSe at 3.0 Å", "on_the_relaxed_bare_face": "each element's outermost atom lies at a depth of 0.0 Å for Se and 0.8 Å for Sb", "note": "The lattice lengths are the unstrained crystal's, and the bare levels the strained film's.", "hse06_gap_eV": 1.34, "r2scan_rvv10_gap_without_spin_orbit_coupling_eV": 1.12, "spin_orbit_coupling_included": true, "bare_ionisation_energy_eV": 5.47, "bare_electron_affinity_eV": 4.13}, "fit": "3 cells of Sb₂Se₃(100) on 2 of ZnGa₂Te₄(100), with [001] along [001], in 141.3 Å² and 232 atoms; the film is strained by +1.6% and −0.2% in the plane and −0.5% along its normal", "values": {"valence_offset_eV": 0.48, "conduction_offset_eV": 0.28, "work_of_separation_J_per_m2": 0.22, "shortest_distance_across_A": 3.34, "interface_dipole_eV": 0.25, "alignment": "staggered (type II), with the lower conduction edge in ZnGa₂Te₄ and the higher valence edge in Sb₂Se₃"}, "standard_errors": {}, "definitions": {"valence_offset_eV": "The film's valence edge less the substrate's.", "conduction_offset_eV": "The film's conduction edge less the substrate's.", "work_of_separation_J_per_m2": "The energy to part the interface into two relaxed slabs, with the film still strained.", "shortest_distance_across_A": "The shortest distance between an atom of the substrate and one of the film.", "interface_dipole_eV": "How far joining raises the film's levels against the substrate's, from where a common vacuum level puts them."}, "search": ["the learned potential PET-MAD, with D3's dispersion, relaxed 32 placings, and has a work of separation of 0.23 J/m² for this one", "ZnGa₂Te₄ ends, before relaxing and in one cell of its face, in Te₂, ZnGa₂ at 1.6 Å, Te₄ at 3.1 Å (the cut goes through a plane of Te₄, and leaves it partly filled, with Te₂)", "Sb₂Se₃ ends, before relaxing and in one cell of its face, in Se, SbSe at 0.9 Å, SbSe at 2.0 Å, SbSe at 3.0 Å"], "other_endings": [], "bonding": "shortest distance across 3.34 Å (Sb–Te, the film's atom first); contacts within 1.17 times their covalent radii and 0.7 Å of both atoms' shortest: none", "structure": {"cell_A": [[0.0, 11.822, 0.0], [-11.955, 0.0, 0.0], [0.0, 0.0, 64.0]], "symbols": "Te Te Zn Ga Ga Te Te Te Te Zn Ga Ga Te Te Te Te Zn Ga Ga Te Te Te Te Zn Ga Ga Te Te Te Te Zn Ga Ga Te Te Te Te Zn Ga Ga Te Te Te Te Zn Ga Ga Te Te Te Te Zn Ga Ga Te Te Te Te Zn Ga Ga Te Te Te Te Zn Ga Ga Te Te Te Te Zn Ga Ga Te Te Te Te Zn Ga Ga Te Te Te Te Zn Ga Ga Te Te Te Te Zn Ga Ga Te Te Te Te Zn Ga Ga Te Te Te Te Zn Ga Ga Te Te Se Sb Se Se Sb Sb Se Se Sb Se Se Sb Se Se Sb Sb Se Se Sb Se Se Sb Se Se Sb Sb Se Se Sb Se Se Sb Se Se Sb Sb Se Se Sb Se Se Sb Se Se Sb Sb Se Se Sb Se Se Sb Se Se Sb Sb Se Se Sb Se Se Sb Se Se Sb Sb Se Se Sb Se Se Sb Se Se Sb Sb Se Se Sb Se Se Sb Se Se Sb Sb Se Se Sb Se Se Sb Se Se Sb Sb Se Se Sb Se Se Sb Se Se Sb Sb Se Se Sb Se Se Sb Se Se Sb Sb Se Se Sb Se", "substrate_atoms": 112, "positions_from_the_learned_potential_A": [[-1.44, 7.31, 7.58], [-4.54, 10.42, 7.66], [-2.61, 6.39, 9.6], [-3.36, 11.37, 9.67], [-0.04, 8.8, 9.08], [-4.56, 1.61, 10.67], [-1.4, 4.33, 10.69], [-1.49, 10.18, 10.93], [-4.48, 7.57, 10.93], [-11.95, 0.04, 12.31], [-11.95, 5.9, 12.3], [-2.97, 2.97, 12.31], [-1.58, 7.49, 13.7], [-4.38, 10.25, 13.72], [-4.58, 4.33, 13.89], [-1.41, 1.58, 13.9], [-2.99, 5.91, 15.3], [-2.99, 11.82, 15.3], [-0.0, 8.87, 15.3], [-4.57, 1.58, 16.69], [-1.39, 4.33, 16.7], [-1.6, 10.25, 16.88], [-4.4, 7.49, 16.89], [-0.0, 11.82, 18.28], [-0.0, 5.91, 18.28], [-2.99, 2.96, 18.28], [-1.58, 7.49, 19.68], [-4.38, 10.25, 19.69], [-4.58, 4.33, 19.86], [-1.41, 1.58, 19.88], [-2.99, 5.91, 21.27], [-2.99, 11.82, 21.27], [-0.0, 8.87, 21.27], [-4.57, 1.58, 22.67], [-1.39, 4.33, 22.68], [-1.6, 10.25, 22.85], [-4.4, 7.49, 22.87], [-0.0, 11.82, 24.26], [-0.0, 5.91, 24.26], [-2.99, 2.96, 24.26], [-1.58, 7.49, 25.65], [-4.38, 10.25, 25.67], [-4.58, 4.33, 25.84], [-1.41, 1.58, 25.86], [-3.03, 5.98, 27.24], [-2.97, 11.78, 27.23], [-0.0, 8.86, 27.25], [-4.52, 1.61, 28.52], [-1.48, 4.3, 28.55], [-1.61, 10.21, 28.86], [-4.41, 7.54, 28.94], [-6.32, 0.4, 29.89], [-5.65, 5.48, 29.89], [-3.0, 2.91, 30.26], [-4.41, 4.43, 31.81], [-1.57, 1.5, 31.84], [-7.42, 7.31, 7.58], [-10.52, 10.42, 7.66], [-8.59, 6.39, 9.6], [-9.34, 11.37, 9.67], [-6.01, 8.8, 9.08], [-10.54, 1.61, 10.67], [-7.38, 4.33, 10.69], [-7.47, 10.18, 10.93], [-10.46, 7.57, 10.93], [-5.97, 0.04, 12.31], [-5.97, 5.9, 12.3], [-8.95, 2.97, 12.31], [-7.56, 7.49, 13.7], [-10.36, 10.25, 13.72], [-10.56, 4.33, 13.89], [-7.39, 1.58, 13.9], [-8.97, 5.91, 15.3], [-8.97, 11.82, 15.3], [-5.98, 8.87, 15.3], [-10.55, 1.58, 16.69], [-7.37, 4.33, 16.7], [-7.57, 10.25, 16.88], [-10.37, 7.49, 16.89], [-5.98, 11.82, 18.28], [-5.98, 5.91, 18.28], [-8.97, 2.96, 18.28], [-7.56, 7.49, 19.68], [-10.36, 10.25, 19.69], [-10.56, 4.33, 19.86], [-7.39, 1.58, 19.88], [-8.97, 5.91, 21.27], [-8.97, 11.82, 21.27], [-5.98, 8.87, 21.27], [-10.55, 1.58, 22.67], [-7.37, 4.33, 22.68], [-7.57, 10.25, 22.85], [-10.37, 7.49, 22.87], [-5.98, 11.82, 24.26], [-5.98, 5.91, 24.26], [-8.97, 2.96, 24.26], [-7.56, 7.49, 25.65], [-10.36, 10.25, 25.67], [-10.56, 4.33, 25.84], [-7.39, 1.58, 25.86], [-9.01, 5.98, 27.23], [-8.96, 11.8, 27.24], [-5.98, 8.87, 27.25], [-10.46, 1.62, 28.63], [-7.49, 4.31, 28.59], [-7.59, 10.21, 28.87], [-10.39, 7.52, 28.94], [-0.37, 0.41, 29.91], [-11.64, 5.47, 29.94], [-8.96, 2.95, 30.39], [-10.43, 4.46, 31.91], [-7.33, 1.61, 31.86], [-0.39, 3.75, 56.42], [-2.38, 5.48, 55.56], [-2.38, 0.67, 55.63], [-0.38, 7.55, 54.48], [-0.39, 1.92, 54.4], [-2.38, 9.81, 53.46], [-2.37, 4.52, 53.19], [-0.38, 11.28, 52.37], [-0.39, 6.44, 52.14], [-2.37, 8.28, 51.32], [-0.38, 2.37, 50.37], [-2.37, 0.55, 49.58], [-2.37, 5.34, 49.38], [-0.38, 10.43, 48.51], [-0.38, 3.96, 48.24], [-2.38, 8.04, 47.48], [-2.37, 1.59, 47.2], [-0.39, 6.67, 46.34], [-0.38, 11.47, 46.13], [-2.37, 9.64, 45.35], [-0.38, 3.73, 44.4], [-2.38, 5.56, 43.63], [-2.38, 0.75, 43.42], [-0.38, 7.49, 42.55], [-0.38, 2.13, 42.27], [-2.37, 9.88, 41.52], [-2.38, 4.52, 41.25], [-0.38, 11.26, 40.37], [-0.38, 6.45, 40.17], [-2.37, 8.28, 39.39], [-0.38, 2.4, 38.46], [-2.37, 0.58, 37.68], [-2.36, 5.42, 37.39], [-0.34, 10.41, 36.66], [-0.37, 3.92, 36.3], [-2.35, 8.01, 35.42], [-2.34, 1.64, 35.32], [-0.43, 6.66, 34.14], [-0.35, 11.42, 34.28], [-2.34, 9.74, 33.36], [-4.37, 3.75, 56.42], [-6.37, 5.48, 55.56], [-6.37, 0.67, 55.63], [-4.37, 7.55, 54.48], [-4.37, 1.92, 54.4], [-6.36, 9.81, 53.46], [-6.36, 4.52, 53.19], [-4.37, 11.28, 52.37], [-4.37, 6.44, 52.14], [-6.36, 8.28, 51.32], [-4.37, 2.37, 50.37], [-6.36, 0.55, 49.58], [-6.36, 5.34, 49.38], [-4.37, 10.43, 48.51], [-4.36, 3.96, 48.24], [-6.36, 8.04, 47.48], [-6.36, 1.59, 47.2], [-4.37, 6.67, 46.34], [-4.37, 11.47, 46.13], [-6.36, 9.64, 45.35], [-4.37, 3.73, 44.4], [-6.36, 5.56, 43.63], [-6.36, 0.75, 43.42], [-4.37, 7.49, 42.55], [-4.37, 2.13, 42.27], [-6.36, 9.88, 41.52], [-6.36, 4.52, 41.25], [-4.36, 11.26, 40.37], [-4.37, 6.45, 40.17], [-6.36, 8.28, 39.39], [-4.37, 2.39, 38.47], [-6.37, 0.51, 37.65], [-6.36, 5.42, 37.4], [-4.35, 10.48, 36.54], [-4.36, 3.98, 36.34], [-6.39, 8.02, 35.41], [-6.37, 1.62, 35.31], [-4.38, 6.77, 34.25], [-4.32, 11.53, 34.17], [-6.36, 9.78, 33.35], [-8.36, 3.75, 56.42], [-10.35, 5.48, 55.56], [-10.35, 0.67, 55.63], [-8.35, 7.55, 54.48], [-8.36, 1.92, 54.4], [-10.35, 9.81, 53.46], [-10.34, 4.52, 53.19], [-8.35, 11.28, 52.37], [-8.36, 6.44, 52.14], [-10.34, 8.28, 51.32], [-8.35, 2.37, 50.37], [-10.34, 0.55, 49.58], [-10.34, 5.34, 49.38], [-8.35, 10.43, 48.51], [-8.35, 3.96, 48.24], [-10.35, 8.04, 47.48], [-10.34, 1.59, 47.2], [-8.36, 6.67, 46.34], [-8.35, 11.47, 46.13], [-10.34, 9.64, 45.35], [-8.35, 3.73, 44.4], [-10.35, 5.56, 43.63], [-10.35, 0.75, 43.42], [-8.35, 7.49, 42.55], [-8.35, 2.13, 42.27], [-10.34, 9.88, 41.52], [-10.35, 4.52, 41.25], [-8.35, 11.26, 40.37], [-8.35, 6.45, 40.17], [-10.34, 8.28, 39.39], [-8.33, 2.38, 38.45], [-10.32, 0.52, 37.62], [-10.34, 5.41, 37.35], [-8.36, 10.41, 36.69], [-8.34, 3.93, 36.31], [-10.33, 7.9, 35.28], [-10.34, 1.69, 35.29], [-8.29, 6.66, 34.11], [-8.34, 11.47, 34.27], [-10.33, 9.73, 33.29]], "relaxed_positions_A": [[-1.44, 7.31, 7.58], [-4.54, 10.42, 7.66], [-2.61, 6.39, 9.6], [-3.36, 11.37, 9.67], [-0.04, 8.8, 9.08], [-4.56, 1.61, 10.67], [-1.4, 4.33, 10.69], [-1.49, 10.18, 10.93], [-4.48, 7.57, 10.93], [-11.95, 0.04, 12.31], [-11.95, 5.9, 12.3], [-2.97, 2.97, 12.31], [-1.58, 7.49, 13.7], [-4.38, 10.25, 13.72], [-4.58, 4.33, 13.89], [-1.41, 1.58, 13.9], [-2.99, 5.91, 15.3], [-2.99, 11.82, 15.3], [0.0, 8.87, 15.3], [-4.57, 1.58, 16.69], [-1.39, 4.33, 16.7], [-1.6, 10.25, 16.88], [-4.4, 7.49, 16.89], [0.0, 11.82, 18.28], [0.0, 5.91, 18.28], [-2.99, 2.96, 18.28], [-1.58, 7.49, 19.68], [-4.38, 10.25, 19.69], [-4.58, 4.33, 19.86], [-1.41, 1.58, 19.88], [-2.99, 5.91, 21.27], [-2.99, 11.82, 21.27], [0.0, 8.87, 21.27], [-4.57, 1.58, 22.67], [-1.39, 4.33, 22.68], [-1.6, 10.25, 22.85], [-4.4, 7.49, 22.87], [0.0, 11.82, 24.26], [0.0, 5.91, 24.26], [-2.99, 2.96, 24.26], [-1.58, 7.49, 25.65], [-4.38, 10.25, 25.67], [-4.58, 4.33, 25.84], [-1.41, 1.58, 25.86], [-3.02, 5.98, 27.25], [-2.97, 11.78, 27.24], [0.0, 8.86, 27.26], [-4.51, 1.61, 28.51], [-1.48, 4.31, 28.56], [-1.59, 10.21, 28.87], [-4.41, 7.54, 28.93], [-6.32, 0.41, 29.9], [-5.64, 5.48, 29.92], [-3.0, 2.9, 30.28], [-4.32, 4.5, 31.82], [-1.55, 1.5, 31.84], [-7.42, 7.31, 7.58], [-10.52, 10.42, 7.66], [-8.59, 6.39, 9.6], [-9.34, 11.37, 9.67], [-6.01, 8.8, 9.08], [-10.54, 1.61, 10.67], [-7.38, 4.33, 10.69], [-7.47, 10.18, 10.93], [-10.46, 7.57, 10.93], [-5.97, 0.04, 12.31], [-5.97, 5.9, 12.3], [-8.95, 2.97, 12.31], [-7.56, 7.49, 13.7], [-10.36, 10.25, 13.72], [-10.56, 4.33, 13.89], [-7.39, 1.58, 13.9], [-8.97, 5.91, 15.3], [-8.97, 11.82, 15.3], [-5.98, 8.87, 15.3], [-10.55, 1.58, 16.69], [-7.37, 4.33, 16.7], [-7.57, 10.25, 16.88], [-10.37, 7.49, 16.89], [-5.98, 11.82, 18.28], [-5.98, 5.91, 18.28], [-8.97, 2.96, 18.28], [-7.56, 7.49, 19.68], [-10.36, 10.25, 19.69], [-10.56, 4.33, 19.86], [-7.39, 1.58, 19.88], [-8.97, 5.91, 21.27], [-8.97, 11.82, 21.27], [-5.98, 8.87, 21.27], [-10.55, 1.58, 22.67], [-7.37, 4.33, 22.68], [-7.57, 10.25, 22.85], [-10.37, 7.49, 22.87], [-5.98, 11.82, 24.26], [-5.98, 5.91, 24.26], [-8.97, 2.96, 24.26], [-7.56, 7.49, 25.65], [-10.36, 10.25, 25.67], [-10.56, 4.33, 25.84], [-7.39, 1.58, 25.86], [-9.01, 5.98, 27.25], [-8.96, 11.79, 27.25], [-5.98, 8.87, 27.26], [-10.45, 1.63, 28.61], [-7.49, 4.32, 28.61], [-7.59, 10.21, 28.88], [-10.4, 7.52, 28.95], [-0.34, 0.42, 29.92], [-11.65, 5.47, 29.96], [-8.96, 2.95, 30.41], [-10.44, 4.46, 31.92], [-7.33, 1.63, 31.84], [-0.38, 3.79, 56.4], [-2.37, 5.51, 55.53], [-2.37, 0.71, 55.6], [-0.37, 7.59, 54.45], [-0.38, 1.96, 54.37], [-2.37, 9.85, 53.44], [-2.36, 4.56, 53.16], [-0.37, 11.31, 52.35], [-0.38, 6.48, 52.11], [-2.36, 8.31, 51.29], [-0.37, 2.41, 50.34], [-2.36, 0.58, 49.56], [-2.36, 5.38, 49.35], [-0.37, 10.46, 48.48], [-0.37, 4.0, 48.21], [-2.37, 8.08, 47.45], [-2.36, 1.62, 47.17], [-0.38, 6.7, 46.31], [-0.37, 11.5, 46.1], [-2.36, 9.68, 45.32], [-0.37, 3.77, 44.38], [-2.37, 5.59, 43.6], [-2.37, 0.79, 43.39], [-0.37, 7.53, 42.52], [-0.37, 2.17, 42.24], [-2.36, 9.91, 41.49], [-2.37, 4.55, 41.22], [-0.37, 11.29, 40.34], [-0.37, 6.49, 40.14], [-2.36, 8.31, 39.36], [-0.38, 2.44, 38.44], [-2.37, 0.58, 37.68], [-2.37, 5.41, 37.36], [-0.36, 10.42, 36.67], [-0.38, 3.93, 36.28], [-2.34, 7.98, 35.43], [-2.36, 1.62, 35.31], [-0.43, 6.64, 34.11], [-0.36, 11.4, 34.29], [-2.35, 9.72, 33.37], [-4.36, 3.79, 56.4], [-6.36, 5.51, 55.53], [-6.36, 0.71, 55.6], [-4.36, 7.59, 54.45], [-4.36, 1.96, 54.37], [-6.35, 9.85, 53.44], [-6.35, 4.56, 53.16], [-4.36, 11.31, 52.35], [-4.36, 6.48, 52.11], [-6.35, 8.31, 51.29], [-4.36, 2.41, 50.34], [-6.35, 0.58, 49.56], [-6.35, 5.38, 49.35], [-4.36, 10.46, 48.48], [-4.35, 4.0, 48.21], [-6.35, 8.08, 47.45], [-6.35, 1.62, 47.17], [-4.36, 6.7, 46.31], [-4.36, 11.5, 46.1], [-6.35, 9.68, 45.32], [-4.36, 3.77, 44.38], [-6.35, 5.59, 43.6], [-6.35, 0.79, 43.39], [-4.36, 7.53, 42.52], [-4.36, 2.17, 42.24], [-6.35, 9.91, 41.49], [-6.35, 4.55, 41.22], [-4.35, 11.29, 40.34], [-4.36, 6.49, 40.14], [-6.35, 8.31, 39.36], [-4.37, 2.42, 38.43], [-6.36, 0.52, 37.66], [-6.36, 5.42, 37.37], [-4.35, 10.48, 36.56], [-4.36, 3.99, 36.31], [-6.41, 7.99, 35.45], [-6.36, 1.6, 35.31], [-4.39, 6.77, 34.27], [-4.33, 11.51, 34.19], [-6.36, 9.75, 33.37], [-8.35, 3.79, 56.4], [-10.34, 5.51, 55.53], [-10.34, 0.71, 55.6], [-8.34, 7.59, 54.45], [-8.35, 1.96, 54.37], [-10.34, 9.85, 53.44], [-10.33, 4.56, 53.16], [-8.34, 11.31, 52.35], [-8.35, 6.48, 52.11], [-10.33, 8.31, 51.29], [-8.34, 2.41, 50.34], [-10.33, 0.58, 49.56], [-10.33, 5.38, 49.35], [-8.34, 10.46, 48.48], [-8.34, 4.0, 48.21], [-10.34, 8.08, 47.45], [-10.33, 1.62, 47.17], [-8.35, 6.7, 46.31], [-8.34, 11.5, 46.1], [-10.33, 9.68, 45.32], [-8.34, 3.77, 44.38], [-10.34, 5.59, 43.6], [-10.34, 0.79, 43.39], [-8.34, 7.53, 42.52], [-8.34, 2.17, 42.24], [-10.33, 9.91, 41.49], [-10.34, 4.55, 41.22], [-8.34, 11.29, 40.34], [-8.34, 6.49, 40.14], [-10.33, 8.31, 39.36], [-8.33, 2.42, 38.43], [-10.32, 0.55, 37.65], [-10.34, 5.41, 37.32], [-8.37, 10.41, 36.71], [-8.34, 3.94, 36.28], [-10.34, 7.87, 35.28], [-10.34, 1.67, 35.3], [-8.29, 6.66, 34.11], [-8.35, 11.42, 34.31], [-10.35, 9.71, 33.29]], "largest_force_eV_per_A": 0.05}, "notes_on_the_results": {"warnings": ["ZnGa₂Te₄'s bare levels, and so the dipole, are those of its partly filled plane, and may be far from a real surface's. So may the line-up, where the crystals hardly bond."]}, "run_times": ["structure search with the learned potential PET-MAD and D3 (232 atoms): 421 s on 16 vCPUs (AMD EPYC).", "r²SCAN+rVV10 potentials and edges of a bulk crystal in our DFT code, 2 runs (7 to 20 atoms): 7 to 27 s each on 16 vCPUs (AMD EPYC).", "HSE06 band edges of a bulk crystal in our DFT code, 2 runs (7 to 20 atoms): 13 to 43 s each on 16 vCPUs (AMD EPYC).", "r²SCAN+rVV10 relaxation of a slab in our DFT code (232 atoms): 631 s on 60 vCPUs (Intel Xeon).", "r²SCAN+rVV10 single point of a slab in our DFT code (232 atoms): 338 s on 60 vCPUs (Intel Xeon).", "r²SCAN+rVV10 relaxation of a slab in our DFT code, 2 runs (112 to 120 atoms): 207 to 361 s each on 16 vCPUs (AMD EPYC).", "r²SCAN+rVV10 single point of a slab in our DFT code, 2 runs (112 to 120 atoms): 84 to 125 s each on 16 vCPUs (AMD EPYC).", "r²SCAN+rVV10 relaxation of a slab in our DFT code, with no result as it stopped with an error, 2 runs: 380 to 392 s each on 16 vCPUs (AMD EPYC).", "r²SCAN+rVV10 single point of a slab in our DFT code, with no result as it stopped with an error, 2 runs: 280 to 285 s each on 16 vCPUs (AMD EPYC)."]}